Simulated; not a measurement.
{"series": "The (111) films of CoSi2 (fluorite) with both faces ending in Si that, as cut, lies 0.77 Å above the next layer, of Co, with N on the upper face", "what_changes": "the thickness", "about": "These values are gathered from the members' own records, and the series may have further members that aren't given here. A pair of members is compared in the methods that have both. The methods disagree on it if two put it in opposite orders, each by more than any stated margin, and it's otherwise too close to tell if one is within that margin. Signs are counted likewise. A percentage is null where the mean size is within the margin. Agreement between methods doesn't show that they're right.", "quantities": [{"quantity": "the ballistic conductance per area along [10-1], in 1/(fΩ m²)", "methods_and_checks": [{"for": ["0.61 nm, of Co2NSi4", "1.23 nm, of Co4NSi8"], "about": "Plane-wave DFT in VASP, for perfect, free-standing cuts through the crystal, relaxed in r²SCAN, and scaled to each other method's lattice. The cover has one atom in each repeat of the bare film, or 8.2 per nm². It's perfectly ordered, so it changes the bands but scatters nothing. Its atoms lie 3.8 Å apart, in rows that are 3.3 Å apart and run at 60° to [10-1] and 30° to [1-21]. Sizes are nominal. The ballistic conductance counts the open channels at 300 K, and isn't a resistivity. It hasn't been checked against measurements."}, {"for": ["1.84 nm, of Co6NSi12", "3.07 nm, of Co10NSi20"], "about": "Plane-wave DFT in VASP, for perfect, free-standing cuts through the crystal, relaxed in r²SCAN, and scaled to each other method's lattice. The cover has one atom in each repeat of the bare film, or 8.2 per nm². It's perfectly ordered, so it changes the bands but scatters nothing. Its atoms lie 3.8 Å apart, in rows that are 3.3 Å apart and run at 0° to [10-1] and 90° to [1-21]. Sizes are nominal. The ballistic conductance counts the open channels at 300 K, and isn't a resistivity. It hasn't been checked against measurements."}], "members": [{"member": "0.61 nm, of Co2NSi4", "note": "In r²SCAN the cover is unstable to its molecules at this coverage.", "r²SCAN": 0.648, "PBEsol": 0.645, "RPBE": 0.632}, {"member": "1.23 nm, of Co4NSi8", "note": "In r²SCAN the cover is unstable to its molecules at this coverage.", "r²SCAN": 0.7, "PBEsol": 0.698, "RPBE": 0.674}, {"member": "1.84 nm, of Co6NSi12", "note": "In r²SCAN the cover is unstable to its molecules at this coverage.", "r²SCAN": 0.653, "PBEsol": 0.641, "RPBE": 0.626}, {"member": "3.07 nm, of Co10NSi20", "note": "In r²SCAN the cover is unstable to its molecules at this coverage.", "r²SCAN": 0.7, "PBEsol": 0.698, "RPBE": 0.676}], "agreement": {"margin": 0.02, "all methods": {"on_each_member's_sign": {"agree": 4, "disagree": 0}, "on_each_pair's_order": {"agree": 4, "disagree": 0, "too_close_to_tell": 2}}, "PBEsol against r²SCAN": {"on_each_member's_sign": {"agree": 4, "disagree": 0}, "on_each_pair's_order": {"agree": 4, "disagree": 0, "too_close_to_tell": 2}, "mean_difference": -0.00475, "mean_absolute_difference_as_percent_of_the_mean_size": 0.7, "mean_absolute_difference_in_changes_between_members_as_percent_of_their_mean_size": 15.3}, "RPBE against r²SCAN": {"on_each_member's_sign": {"agree": 4, "disagree": 0}, "on_each_pair's_order": {"agree": 4, "disagree": 0, "too_close_to_tell": 2}, "mean_difference": -0.0232, "mean_absolute_difference_as_percent_of_the_mean_size": 3.4, "mean_absolute_difference_in_changes_between_members_as_percent_of_their_mean_size": 17.2}}}, {"quantity": "the ballistic conductance per area along [1-21], in 1/(fΩ m²)", "methods_and_checks": [{"for": ["0.61 nm, of Co2NSi4", "1.23 nm, of Co4NSi8"], "about": "Plane-wave DFT in VASP, for perfect, free-standing cuts through the crystal, relaxed in r²SCAN, and scaled to each other method's lattice. The cover has one atom in each repeat of the bare film, or 8.2 per nm². It's perfectly ordered, so it changes the bands but scatters nothing. Its atoms lie 3.8 Å apart, in rows that are 3.3 Å apart and run at 60° to [10-1] and 30° to [1-21]. Sizes are nominal. The ballistic conductance counts the open channels at 300 K, and isn't a resistivity. It hasn't been checked against measurements."}, {"for": ["1.84 nm, of Co6NSi12", "3.07 nm, of Co10NSi20"], "about": "Plane-wave DFT in VASP, for perfect, free-standing cuts through the crystal, relaxed in r²SCAN, and scaled to each other method's lattice. The cover has one atom in each repeat of the bare film, or 8.2 per nm². It's perfectly ordered, so it changes the bands but scatters nothing. Its atoms lie 3.8 Å apart, in rows that are 3.3 Å apart and run at 0° to [10-1] and 90° to [1-21]. Sizes are nominal. The ballistic conductance counts the open channels at 300 K, and isn't a resistivity. It hasn't been checked against measurements."}], "members": [{"member": "0.61 nm, of Co2NSi4", "note": "In r²SCAN the cover is unstable to its molecules at this coverage.", "r²SCAN": 0.674, "PBEsol": 0.674, "RPBE": 0.659}, {"member": "1.23 nm, of Co4NSi8", "note": "In r²SCAN the cover is unstable to its molecules at this coverage.", "r²SCAN": 0.723, "PBEsol": 0.722, "RPBE": 0.701}, {"member": "1.84 nm, of Co6NSi12", "note": "In r²SCAN the cover is unstable to its molecules at this coverage.", "r²SCAN": 0.659, "PBEsol": 0.652, "RPBE": 0.634}, {"member": "3.07 nm, of Co10NSi20", "note": "In r²SCAN the cover is unstable to its molecules at this coverage.", "r²SCAN": 0.699, "PBEsol": 0.704, "RPBE": 0.681}], "agreement": {"margin": 0.02, "all methods": {"on_each_member's_sign": {"agree": 4, "disagree": 0}, "on_each_pair's_order": {"agree": 4, "disagree": 0, "too_close_to_tell": 2}}, "PBEsol against r²SCAN": {"on_each_member's_sign": {"agree": 4, "disagree": 0}, "on_each_pair's_order": {"agree": 4, "disagree": 0, "too_close_to_tell": 2}, "mean_difference": -0.00075, "mean_absolute_difference_as_percent_of_the_mean_size": 0.5, "mean_absolute_difference_in_changes_between_members_as_percent_of_their_mean_size": 17.1}, "RPBE against r²SCAN": {"on_each_member's_sign": {"agree": 4, "disagree": 0}, "on_each_pair's_order": {"agree": 4, "disagree": 0, "too_close_to_tell": 2}, "mean_difference": -0.02, "mean_absolute_difference_as_percent_of_the_mean_size": 2.9, "mean_absolute_difference_in_changes_between_members_as_percent_of_their_mean_size": 15.7}}}, {"quantity": "the adsorption energy over half a molecule, in eV", "methods_and_checks": [{"for": ["0.61 nm, of Co2NSi4", "1.23 nm, of Co4NSi8"], "about": "Plane-wave DFT in VASP, for perfect, free-standing cuts through the crystal, relaxed in r²SCAN, and scaled to each other method's lattice. The cover has one atom in each repeat of the bare film, or 8.2 per nm². It's perfectly ordered, so it changes the bands but scatters nothing. Its atoms lie 3.8 Å apart, in rows that are 3.3 Å apart and run at 60° to [10-1] and 30° to [1-21]. Sizes are nominal. The ballistic conductance counts the open channels at 300 K, and isn't a resistivity. It hasn't been checked against measurements."}, {"for": ["1.84 nm, of Co6NSi12", "3.07 nm, of Co10NSi20"], "about": "Plane-wave DFT in VASP, for perfect, free-standing cuts through the crystal, relaxed in r²SCAN, and scaled to each other method's lattice. The cover has one atom in each repeat of the bare film, or 8.2 per nm². It's perfectly ordered, so it changes the bands but scatters nothing. Its atoms lie 3.8 Å apart, in rows that are 3.3 Å apart and run at 0° to [10-1] and 90° to [1-21]. Sizes are nominal. The ballistic conductance counts the open channels at 300 K, and isn't a resistivity. It hasn't been checked against measurements."}], "members": [{"member": "0.61 nm, of Co2NSi4", "note": "In r²SCAN the cover is unstable to its molecules at this coverage.", "r²SCAN": 1.35, "PBEsol": 1.11, "RPBE": 1.58}, {"member": "1.23 nm, of Co4NSi8", "note": "In r²SCAN the cover is unstable to its molecules at this coverage.", "r²SCAN": 1.26, "PBEsol": 1.01, "RPBE": 1.49}, {"member": "1.84 nm, of Co6NSi12", "note": "In r²SCAN the cover is unstable to its molecules at this coverage.", "r²SCAN": 1.25, "PBEsol": 0.98, "RPBE": 1.48}, {"member": "3.07 nm, of Co10NSi20", "note": "In r²SCAN the cover is unstable to its molecules at this coverage.", "r²SCAN": 1.27, "PBEsol": 1.02, "RPBE": 1.5}], "agreement": {"margin": 0.03, "all methods": {"on_each_member's_sign": {"agree": 4, "disagree": 0}, "on_each_pair's_order": {"agree": 3, "disagree": 0, "too_close_to_tell": 3}}, "PBEsol against r²SCAN": {"on_each_member's_sign": {"agree": 4, "disagree": 0}, "on_each_pair's_order": {"agree": 3, "disagree": 0, "too_close_to_tell": 3}, "mean_difference": -0.253, "mean_absolute_difference_as_percent_of_the_mean_size": 19.7, "mean_absolute_difference_in_changes_between_members_as_percent_of_their_mean_size": 29.0}, "RPBE against r²SCAN": {"on_each_member's_sign": {"agree": 4, "disagree": 0}, "on_each_pair's_order": {"agree": 3, "disagree": 0, "too_close_to_tell": 3}, "mean_difference": 0.23, "mean_absolute_difference_as_percent_of_the_mean_size": 17.9, "mean_absolute_difference_in_changes_between_members_as_percent_of_their_mean_size": 0.0}}}]}